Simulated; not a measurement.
{"series": "Pairs of Sc on a site of Mg with a defect on a site of Mg in rock-salt MgO, at the charge -1", "what_changes": "the partner", "about": "These values are gathered from the members' own records, and the series may have further members that aren't given here. A pair of members is compared in the methods that have both. The methods disagree on it if two put it in opposite orders, each by more than any stated margin, and it's otherwise too close to tell if one is within that margin. Signs are counted likewise. A percentage is null where the mean size is within the margin. Agreement between methods doesn't show that they're right.", "quantities": [{"quantity": "the relaxation volume with the Fermi level tied to the valence band's edge, in Å³", "methods_and_checks": ["Plane-wave PAW DFT, from supercells' stresses, with each method on its own lattice. Against measurements, and as a share of their mean size, HSE06 missed the volumes of 12 dopants in Si, Ge, GaAs and diamond by 20% on average, the pressure shifts of 16 levels in Si, Ge, GaAs and InP by 19%, and the traceless dipoles of 6 defects in Si and diamond by 26%, with every clear sign right. Most of those levels' shifts are largely the band's own. No other host was checked, and so no oxide or nitride."], "members": [{"member": "Ga on a site of Mg", "HSE06": 19.3, "DD-r²SCAN": 19.0, "r²SCAN": 18.8}, {"member": "a vacancy of Mg", "HSE06": 5.6, "DD-r²SCAN": 5.8, "r²SCAN": 5.3, "HSEsol": 5.2}], "agreement": {"margin": 0.7, "all methods": {"on_each_member's_sign": {"agree": 2, "disagree": 0}, "on_each_pair's_order": {"agree": 1, "disagree": 0}}, "DD-r²SCAN against HSE06": {"on_each_member's_sign": {"agree": 2, "disagree": 0}, "on_each_pair's_order": {"agree": 1, "disagree": 0}, "mean_difference": -0.05, "mean_absolute_difference_as_percent_of_the_mean_size": 2.0, "mean_absolute_difference_in_changes_between_members_as_percent_of_their_mean_size": 3.6}, "r²SCAN against HSE06": {"on_each_member's_sign": {"agree": 2, "disagree": 0}, "on_each_pair's_order": {"agree": 1, "disagree": 0}, "mean_difference": -0.4, "mean_absolute_difference_as_percent_of_the_mean_size": 3.2, "mean_absolute_difference_in_changes_between_members_as_percent_of_their_mean_size": 1.5}}}]}